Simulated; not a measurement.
{"property": "segregation of a dopant, solute or vacancy to a planar fault", "host": "AlP", "host_structure": "zinc-blende", "fault": "intrinsic stacking fault on (1 1 1)", "guest": "Si on a site of Al, at a charge of +1", "series": ["Guests on sites of Al at the intrinsic stacking fault on (1 1 1) in zinc-blende AlP"], "definition": "A segregation energy is that of the cell with the guest at a site, less that with it at the reference, 12.3 Å from the fault's middle. A negative one means that the fault binds the guest. The cell has a uniform background of opposite charge, and no free carriers. The record is for this charge alone, which needn't be the stable one. The fault is polar: in r²SCAN an electron's potential energy steps by +0.069 eV across it, as the height rises towards the cation face. So a positive guest lies 0.069 eV higher anywhere below the fault, until free carriers screen the step. Its energies are shifted to count from the crystal on the other side, with the repeated cell's own field taken out. Every method takes r²SCAN's step, so they agree more than they otherwise would. ", "method": "r²SCAN in VASP 6.6.1, with plane waves and PAW, in a fixed periodic cell of 192 sites, in which the faults lie 25 Å apart and the guest 13.4 Å from its images. The learned potential PET-MAD, which knows no charge, relaxed 24 starts, with the guest or its neighbours pushed off each site. r²SCAN relaxed every atom, from each ideal site, shaken and without symmetry. It took the PAW files P, Al and Si, and our own optimiser moved the atoms. Any Bader charges are critic2's, on VASP's grid, and any moments are within the PAW spheres. The plane waves had a cutoff of 350 eV, with Gaussian smearing of 0.01 eV, and energies are taken to zero width. The k-mesh was 2×2×1, shifted off Γ. Each final structure was run with and without spin, unless it had closed shells and a gap of over 0.4 eV, and the lower state kept. HSE06 and PBEsol repeated the main sites as single points on r²SCAN's structures, at 350 and 350 eV. The structures were scaled by 1.000 for PBEsol, which brings the pure host to that functional's own volume. HSE06 began from r²SCAN's spin, at the one k-point (¼, ¼, ¼) and with a coarser grid for the orbitals, and its energies add r²SCAN's change from those to its own mesh and grid. There is no spin–orbit coupling, and no vibration or temperature. Neighbours are listed out to 2.89 Å, or to 1.22 times the nearest one's distance if that is more. The clean fault's and the perfect crystal's values are from smaller cells, with their own meshes and cutoffs. VASP's warning BRMIX is harmless where it comes from starting a charged cell with neutral atoms' densities.", "known_errors": "No segregation energy has been checked against a measurement. Wider or longer cells moved ten guests' energies by 0.003 eV (3%) on average, and at most by 0.019. A search with about three times the starts, and harder shakes, changed one of 32 cases drawn at random by over 0.01 eV: an interstitial H, by 0.08. None of those guests had a lone pair. Any checks and tests that are quoted were made in another program, our DFT code, on like cells. On 33 cases in semiconductors, the two programs' segregation energies differed on average by 0.005 eV (2%) in r²SCAN and 0.004 (2%) in HSE06, and at most by 0.04 of 1.5 eV.", "segregation_energy_on_the_site_nearest_the_fault's_middle_eV": {"r2SCAN": 0.056, "HSE06": 0.056, "PBEsol": 0.054}, "agreement": "The methods agree on the sign. They span 0.002, or 4% of their mean size.", "lowest_site_near_the_fault": {"height_ang": 3.56, "segregation_energy_eV": {"r2SCAN": 0.01, "HSE06": 0.009, "PBEsol": 0.011}}, "sites": [{"height_ang": 0.4, "segregation_energy_eV": {"r2SCAN": 0.056, "HSE06": 0.056, "PBEsol": 0.054}, "r2SCAN": {"without_the_guest": {"stacking": "hexagonal", "neighbours_ang": "3 P at 2.371, 1 P at 2.377"}, "neighbours_ang": "3 P at 2.285, 1 P at 2.291", "move_off_the_site_ang": 0.0, "bader_charge_e": 1.9, "gap_on_a_mesh_that_misses_the_band_edges_eV": 2.18}}, {"height_ang": -2.77, "segregation_energy_eV": {"r2SCAN": 0.082, "HSE06": 0.084, "PBEsol": 0.08}, "r2SCAN": {"without_the_guest": {"stacking": "hexagonal", "neighbours_ang": "3 P at 2.371, 1 P at 2.377"}, "neighbours_ang": "3 P at 2.288, 1 P at 2.293", "move_off_the_site_ang": 0.0, "bader_charge_e": 1.8, "gap_on_a_mesh_that_misses_the_band_edges_eV": 2.18}}, {"height_ang": 3.56, "segregation_energy_eV": {"r2SCAN": 0.01, "HSE06": 0.009, "PBEsol": 0.011}, "r2SCAN": {"without_the_guest": {"stacking": "cubic", "neighbours_ang": "4 P at 2.369"}, "neighbours_ang": "4 P at 2.284", "move_off_the_site_ang": 0.01, "bader_charge_e": 1.9, "gap_on_a_mesh_that_misses_the_band_edges_eV": 2.2}}, {"height_ang": -5.94, "segregation_energy_eV": {"r2SCAN": 0.07}, "r2SCAN": {"without_the_guest": {"stacking": "cubic", "neighbours_ang": "4 P at 2.369"}, "neighbours_ang": "4 P at 2.286", "move_off_the_site_ang": 0.01, "bader_charge_e": 1.9, "gap_on_a_mesh_that_misses_the_band_edges_eV": 2.1}}, {"height_ang": 9.88, "segregation_energy_eV": {"r2SCAN": 0.0}, "r2SCAN": {"without_the_guest": {"stacking": "cubic", "neighbours_ang": "4 P at 2.369"}, "neighbours_ang": "4 P at 2.286", "move_off_the_site_ang": 0.0, "bader_charge_e": 1.9, "gap_on_a_mesh_that_misses_the_band_edges_eV": 2.07}}, {"height_ang": -12.26, "role": "the reference", "stands_at_eV": 0.069, "r2SCAN": {"without_the_guest": {"stacking": "cubic", "neighbours_ang": "4 P at 2.369"}, "neighbours_ang": "4 P at 2.286", "move_off_the_site_ang": 0.0, "bader_charge_e": 1.9, "gap_on_a_mesh_that_misses_the_band_edges_eV": 2.05}}], "clean_fault_r2SCAN": {"energy_mJ_per_m2": 22.9, "expansion_along_the_normal_ang": 0.022, "volume_for_each_site_ang3": 20.5}, "perfect_crystal_r2SCAN": {"space_group": "F-43m (216)", "unstrained_cell_to_which_the_indices_refer": {"a_ang": 5.472, "b_ang": 5.472, "c_ang": 5.472, "alpha": 90.0, "beta": 90.0, "gamma": 90.0}, "bulk_modulus_at_fixed_shape_and_sites_GPa": 91, "unstrained_gap_on_its_own_denser_mesh_eV": 1.92}, "structures_r2SCAN": {"about": "The atoms are those nearest the guest, in Å from it, with z along the fault's normal.", "cell_ang": [[11.608, -6.702, 0.0], [0.0, 13.404, 0.0], [0.0, 0.0, 25.297]], "at_a_height_of_0.4_ang": ["Si 0.000 0.000 0.000", "P -1.864 -1.077 -0.767", "P 0.001 2.153 -0.767", "P 1.865 -1.076 -0.766", "P 0.001 0.000 2.291", "Al -3.866 0.028 0.020", "Al -1.909 -3.363 0.020", "Al 1.910 -3.363 0.020", "Al -1.957 3.335 0.020", "Al 1.958 3.335 0.019", "Al 3.868 0.028 0.020", "Al -1.952 -1.127 3.149", "Al 0.001 2.254 3.149", "Al 1.953 -1.128 3.149", "Al -1.919 -1.108 -3.188", "Al 0.001 2.217 -3.188", "Al 1.920 -1.108 -3.188", "P 0.001 0.000 -3.985"], "at_the_reference": ["Si 0.000 0.000 0.000", "P 0.001 0.000 2.283", "P 1.867 1.077 -0.764", "P 0.001 -2.155 -0.765", "P -1.866 1.078 -0.765", "Al -1.952 -1.127 3.142", "Al -1.955 -3.336 0.015", "Al -3.867 -0.026 0.015", "Al 1.912 3.362 0.015", "Al 3.868 -0.026 0.015", "Al 1.954 -1.127 3.143", "Al 1.957 -3.337 0.015", "Al 0.001 2.256 3.143", "Al -1.911 3.363 0.015", "Al 1.912 1.104 -3.179", "Al 0.000 -2.208 -3.179", "Al -1.912 1.104 -3.179"]}, "run_times": ["r²SCAN relaxation of the perfect crystal, in VASP (2 atoms): 87 s on 16 vCPUs (Intel Xeon).", "r²SCAN relaxation of a fault, with single points of it and of the perfect crystal, in VASP, 2 runs (16 to 28 atoms): 332 to 987 s each on 32 vCPUs (AMD EPYC, Intel Xeon).", "a search of a guest's sites and forms on the learned potential PET-MAD (192 atoms): 119 s on 16 vCPUs (AMD EPYC).", "r²SCAN runs of the wide cell without a guest, in VASP, 2 runs (192 atoms): 646 to 2,170 s each on 32 vCPUs (AMD EPYC).", "r²SCAN relaxation and single point of a guest at one site, in VASP, 6 runs (192 atoms): 1,411 to 2,180 s each on 32 vCPUs (AMD EPYC).", "HSE06 single points on r²SCAN's structures, in VASP, 4 runs (192 atoms): 1,061 to 1,200 s each on 32 vCPUs (AMD EPYC, Intel Xeon).", "PBEsol search for the perfect crystal's volume, in VASP (2 atoms): 7 s on 16 vCPUs (Intel Xeon).", "PBEsol single points on r²SCAN's structures, in VASP, 4 runs (192 atoms): 176 to 241 s each on 32 vCPUs (AMD EPYC)."]}